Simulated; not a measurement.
{"formula": "BaSrTi2O6", "space_group": "Fm-3m", "property": "relaxed structure and ground state", "method": {"name": "BLYP", "program": "dft", "in_general": "The crystal is relaxed with density functional theory in a plane-wave PAW code, using BLYP, a GGA functional, with spin. DFT starts from a learned potential's guess (PET-MAD or PET-OMat) where that lies near the starting structure, and from the starting structure too where the guess goes far. A few collinear magnetic orders are tried wherever a moment survives, and the relaxation keeps the starting symmetry unless such an order lowers it. All this is at 0 K, for perfectly ordered crystals, without zero-point energy, spin–orbit coupling, a Hubbard U or long-range dispersion forces.", "caveats": ["The real crystal has Ba and Sr at random. This is an ordered cubic model of it, in which they alternate."]}, "structure": {"cell": {"a": 8.04}, "sites": [["Ba", "4a", 0, 0, 0], ["Sr", "4b", 0.5, 0.5, 0.5], ["Ti", "8c", 0.25, 0.25, 0.25], ["O", "24d", 0, 0.25, 0.25]], "relaxed_in": "BLYP", "starting_structure": "a guess, made by putting Sr on some of the Ba sites of a supercell of BaTiO3", "before_relaxation": {"space_group": "Fm-3m", "cell": {"a": 7.899}, "sites": [["Ba", "4a", 0, 0, 0], ["Sr", "4b", 0.5, 0.5, 0.5], ["Ti", "8c", 0.25, 0.25, 0.25], ["O", "24d", 0, 0.25, 0.25]]}}, "values": {"volume_Å3_per_atom": 12.99, "density_g_per_cm3": 5.33, "formation_energy_eV_per_atom": -3.217, "band_gap_eV": 1.77, "least_direct_gap_eV": 1.77, "magnetic_order": "none"}, "notes_on_the_results": {"notes": ["Relaxed BaSrTi₂O₆: space group Fm-3m, 10 atoms in the primitive cell, 12.99 Å³ per atom, 5.33 g/cm³", "Neighbours: Ba has 12 O at 2.84 Å [BaO₁₂ cuboctahedron]. Sr has 12 O at 2.84 Å [SrO₁₂ cuboctahedron]. Ti has 6 O at 2.01 Å [TiO₆ octahedron]. O has 2 Ti at 2.01 Å (180° apart), 2 Ba at 2.84 Å and 2 Sr at 2.84 Å. The shortest Ba–Ti distance is 3.48 Å and Sr–Ti 3.48 Å.", "Formation energy: −3.217 eV per atom, from bcc Ba (space group Im-3m), fcc Sr (space group Fm-3m), hcp Ti (space group P6_3/mmc) and O₂ molecules.", "Magnetism: no moments survive from a start with parallel spins.", "Band gap (BLYP): 1.77 eV, direct, at Γ."]}, "run_times": {"this_calculation": ["The learned potential PET-MAD, first guess at the structure, which DFT may not use (10 atoms): 14 s on 4 vCPUs (AMD EPYC).", "BLYP single point, 2 runs (10 atoms): 5 s (4×4×4 k-mesh, spin-polarised) and 6 s (7×7×7 k-mesh) on 4 vCPUs (Intel Xeon).", "BLYP relaxation (10 atoms, 4×4×4 k-mesh, 5 steps): 5 s on 4 vCPUs (Intel Xeon).", "BLYP single point with band energies, 2 runs (10 atoms, 4×4×4 k-mesh): 4 s (bands at 2 k-points) and 6 s (bands at 32 k-points) on 4 vCPUs (Intel Xeon).", "Together these used 2.7 vCPU-minutes."]}}